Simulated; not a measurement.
{"series": "Thermal ALD from TiCl4 and Si2Cl6 and then H2", "what_changes": "the film or its face", "about": "These values are gathered from the members' own records, and the series may have further members that aren't given here. A pair of members is compared in the methods that have both. The methods disagree on it if two put it in opposite orders, each by more than any stated margin, and it's otherwise too close to tell if one is within that margin. Signs are counted likewise. A percentage is null where the mean size is within the margin. Agreement between methods doesn't show that they're right.", "quantities": [{"quantity": "the width of the film's window of self-limited growth up to 400 °C, in K (25 for each temperature in it)", "methods_and_checks": ["Our own mean-field simulations of thermal ALD on one face of the film, every 25 °C from 50 to 650 °C, with rate constants from plane-wave DFT: rev-vdW-DF2's structures and vibrations, and each functional's single points. Doses are 10 Pa of the precursor for 2 s and 100 Pa of each co-reactant for 10 s. optB88-vdW is close kin to rev-vdW-DF2, and RPBE has no dispersion, which can give a molecule a false barrier to landing. The model has only the film's own surface and buries free carbon only where a quantity says so, so it can miss the decomposition that ends a real window. It assumes that by-products never return, so that an uphill cycle can run, that a dose of Si or B limits itself, and that just one layer of a compound film can react in a cycle, and mixes freely. It also assumes that H and a co-reactant's own species don't crowd the precursor's, though in DFT's layers they do. Many windows rest on that, so a note gives rev-vdW-DF2's value with shared crowding where it differs. Each cycle has its own list of steps, whose choice can change a carbon-bearing precursor's growth hundreds of times, and decide whether there is any. A full layer can jam, since a step's products need their whole size in it, which can give a false lack of growth. Growth can be very sensitive to those sizes: making one residue 7% smaller cut one cycle's a hundredfold, and giving fragments that differ only in H their own sizes, in place of one, moved some onsets by over 200 K, in several functionals alike. Growth counts as the film's where it's near its composition, the precursor doesn't go on depositing with its residues, and no one foreign solid stays favoured, with over one atom a nm² of its foreign elements on the face, through all the doses (in unlimited growth, the precursor's) of the last cycle, or of most of the last ones where they swing. One usually is after some dose, so a real film may be impure. Growth doesn't count as self-limited where a longer dose of the precursor, or of a co-reactant with Al or Zn, was found to raise the deposit steeply, to several layers. All four functionals put every checked deposition from a halide, a carbonyl or RuO4 too far uphill, by about half of its enthalpy's mean size, so a lack of growth, or etching, may be false even where they agree. This model missed our pass mark against published processes (70% of each outcome right, and temperatures within 50 K, better than guessing their median and 75% in order). So did an earlier version, whose cases guided its changes. It ran at its own doses, on flat faces, and is fitted to no case, but wasn't built blind to any. Growth counted, self-limited or not, at any temperature that the paper tried, unless one foreign solid stayed favoured. The figures are rev-vdW-DF2's. Its new cases are too few for a pass. Of 6 processes that grew the metal, it grew it in 3, but all of those are just old cases with one more dose. In 6 that grew an oxide or a nitride, it grew no metal, but nothing else either. For 7 precursors, its temperatures of decomposition were a mean 219 K from the published ones (42% of the absolute temperature; +162 K with its sign), or 120 K (23%; +40 K) if their carbon can become graphite, against 85 K for guessing their median. Many of the published ones are only upper bounds, and one is disputed. On the old cases, which are no test of the changes, it grew the metal in 19 of the 24 that did (RPBE in 4, and rev-vdW-DF2 in 2 if every adsorbate crowds every other), and wrongly in 3 of the 11 that didn't. It was off by 78 K (16%; +58 K) in 18 lowest reported temperatures of growth, against 47 K for guessing, and by 267 K (50%; +255 K) in 8 of decomposition, or 126 K (24%; +37 K) with graphite, against 86 K. Temperatures outside 50 to 650 °C count as those ends, and without graphite 9 of the 15 precursors didn't decompose below 650 °C. Most of the processes that grew the metal burn the ligands of Ru, Rh or Ir, and none confirms the model's growth from a chloride, or of a silicide or an aluminide. The model also missed our pass mark on published processes for Co, Cu, Ni, Pt, W and four nitrides, with no silicide or aluminide among them. They were listed beforehand, but the model was then changed after runs on closely related cycles, and a few weren't calculated. In rev-vdW-DF2 it grew the metal in 13 of 15 that did (7 if every adsorbate crowds every other, and 4 in RPBE), though two of those were only a Cu precursor's own decomposition. The count stayed at 13 until more of nitrogen's steps were added, which made it 14, but that came after these results had been seen, so the gain is no test. It grew the metal in just 2 of 12 more that had been set aside as poorer tests. It grew a conducting nitride in 2 of 10 that did, and only from 450 °C. Of 28 that gave an oxide, another nitride or nothing, it wrongly grew the conductor in 11 (4 with that crowding), and nothing in 14. With O₂ or O₃ as the only co-reactant, all 12 processes of Co, Cu, Ni and W really gave oxides, but it gave the metal in 7. It was off by a mean 122 K (23% of the absolute temperature; +89 K with its sign) in 11 lowest reported temperatures of growth, most of all on the nitrides, against 79 K for guessing their median. In 11 temperatures of decomposition, many only bounds and none on Cu or Ni, it was off by 264 K (51%; +264 K), or 135 K (26%; +84 K) with graphite, against 66 K. Those figures count as 650 °C the 2 that didn't grow below that, and the 7 that didn't decompose (1 with graphite)."], "members": [{"member": "C49-TiSi₂(021)", "rev-vdW-DF2": 0.0, "r²SCAN+rVV10": 0.0, "optB88-vdW": 0.0, "RPBE": 0.0}, {"member": "C54-TiSi₂(111)", "note": "Near or below the simulated amounts of Si*, DFT's layers rebuild the face or react, so their saturation is unsure, and a real face may go on reacting.", "rev-vdW-DF2": 0.0, "r²SCAN+rVV10": 0.0, "optB88-vdW": 0.0, "RPBE": 0.0}, {"member": "C54-TiSi₂(131)", "note": "TiCl3 leaves as fast as its vapour pressure in the model allows at 200 to 225 °C in r²SCAN+rVV10; 225 °C in optB88-vdW. That rate is an upper bound, and the pressure can be several powers of ten off, so any etching, onset or end of growth there is unsure.", "rev-vdW-DF2": 0.0, "r²SCAN+rVV10": 0.0, "optB88-vdW": 0.0, "RPBE": 0.0}, {"member": "TiSi(210)", "note": "In rev-vdW-DF2 at 375 to 400 °C a dose converts or removes nearly all of the main solid in the one layer within reach, so with a deeper reach it might go on.", "rev-vdW-DF2": 0.0, "r²SCAN+rVV10": 0.0, "optB88-vdW": 0.0, "RPBE": 0.0}, {"member": "Ti₅Si₃(0001)", "note": "In rev-vdW-DF2 at 325 to 400 °C a dose converts or removes nearly all of the main solid in the one layer within reach, so with a deeper reach it might go on.", "rev-vdW-DF2": 0.0, "r²SCAN+rVV10": 0.0, "optB88-vdW": 0.0, "RPBE": 0.0}], "agreement": {"margin": 25.0, "all methods but RPBE": {"on_each_member's_sign": {"agree": 0, "disagree": 0, "too_close_to_tell": 5}, "on_each_pair's_order": {"agree": 0, "disagree": 0, "too_close_to_tell": 10}}, "all methods": {"on_each_member's_sign": {"agree": 0, "disagree": 0, "too_close_to_tell": 5}, "on_each_pair's_order": {"agree": 0, "disagree": 0, "too_close_to_tell": 10}}, "r²SCAN+rVV10 against rev-vdW-DF2": {"on_each_member's_sign": {"agree": 0, "disagree": 0, "too_close_to_tell": 5}, "on_each_pair's_order": {"agree": 0, "disagree": 0, "too_close_to_tell": 10}, "mean_difference": 0.0, "mean_absolute_difference_as_percent_of_the_mean_size": null, "mean_absolute_difference_in_changes_between_members_as_percent_of_their_mean_size": null}, "optB88-vdW against rev-vdW-DF2": {"on_each_member's_sign": {"agree": 0, "disagree": 0, "too_close_to_tell": 5}, "on_each_pair's_order": {"agree": 0, "disagree": 0, "too_close_to_tell": 10}, "mean_difference": 0.0, "mean_absolute_difference_as_percent_of_the_mean_size": null, "mean_absolute_difference_in_changes_between_members_as_percent_of_their_mean_size": null}, "RPBE against rev-vdW-DF2": {"on_each_member's_sign": {"agree": 0, "disagree": 0, "too_close_to_tell": 5}, "on_each_pair's_order": {"agree": 0, "disagree": 0, "too_close_to_tell": 10}, "mean_difference": 0.0, "mean_absolute_difference_as_percent_of_the_mean_size": null, "mean_absolute_difference_in_changes_between_members_as_percent_of_their_mean_size": null}}}]}